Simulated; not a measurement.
{"formula": "Sb3O2S3", "space_group": "I4/mmm", "property": "orbital make-up of the electronic states", "method": {"name": "r²SCAN+rVV10, with Löwdin's projections of the states", "program": "our DFT code", "known_error": "In our tests on 61 crystals, our DFT code and VASP agreed within 0.05 eV on a centre and 1 point on a share nine times in ten, but another choice of orbitals often changes a share by 10 to 60% of itself, and typically moves a centre by 0.1 eV, or by 0.3 for an early metal's d and 0.7 for a metal's p."}, "notes": ["Our DFT code projects the states on free atoms' orbitals, made orthogonal by Löwdin's method, and our own script averages over energy, so counts and shares are approximate.", "A shell's centre is the mean energy of the middle 80% of its filled states, over all its element's atoms, and its marks are the means around their 10% and 90% points. Its count includes its share of the bonds, so a formally empty shell has one too.", "What a shell has below the lowest energy that is counted, as in the 2s bands of N, O and F, is left out, so its count can be short.", "Energies are from the Fermi level, and states are counted down to −12 eV, or −17 for Sb 5s. A shell may have gaps between its marks, so its centre is a mean and needn't be a level. Weight in a distant band can pull a mark far out, and the centre too.", "Densities of states are of both spins, and are converged to about 5%, except beside narrow peaks and in dips. Those at the Fermi level are averaged over about 0.1 eV, so beside a steep edge they take in its tail.", "The rest of the states lies in shells that aren't named, such as most elements' outer s, or in no orbital, as between the atoms.", "These states are calculated without spin–orbit coupling, which would split Sb 5p."], "caution": "The crystal's structure or ground state is in some doubt; see the notes after the results.", "structure": {"cell": {"a": 3.828, "c": 41.307}, "sites": [["Sb", "4e", 0, 0, 0.0562], ["Sb", "4e", 0, 0, 0.2055], ["Sb", "4e", 0, 0, 0.3846], ["O", "8g", 0, 0.5, 0.0858], ["S", "4e", 0, 0, 0.1472], ["S", "4e", 0, 0, 0.2881], ["S", "4e", 0, 0, 0.4752]], "relaxed_in": "r²SCAN+rVV10", "starting_structure": "a guess, made by putting other elements into another crystal's structure, and relaxing or resizing it with learned potentials"}, "values": {"filled_shells": {"Sb 5s": {"electrons_per_atom": 1.8, "centre_eV": -8.56, "lower_mark_eV": -12.4, "upper_mark_eV": -1.9}, "Sb 5p": {"electrons_per_atom": 1.7, "centre_eV": -5.19, "lower_mark_eV": -7.5, "upper_mark_eV": -2.3}, "O 2p": {"electrons_per_atom": 4.9, "centre_eV": -5.44, "lower_mark_eV": -9.1, "upper_mark_eV": -3.0}, "S 3p": {"electrons_per_atom": 4.5, "centre_eV": -3.73, "lower_mark_eV": -7.2, "upper_mark_eV": -1.5}}, "states_at_the_fermi_level_per_eV_per_atom": 0.014, "mean_states_per_eV_per_atom_in_ranges_from_the_fermi_level": {"−1.5 to 0 eV": 0.17, "−0.3 to 0 eV": 0.032, "0 to 0.3 eV": 0.031, "0 to 1.5 eV": 0.18}, "shares_at_the_fermi_level_percent": {"S 3p": 41, "Sb 5p": 22, "Sb 5s": 18, "O 2p": 13, "the rest": 7}, "states_at_the_fermi_level_per_eV_per_atom_of_its_element": {"Sb 5s": 0.007, "Sb 5p": 0.008, "O 2p": 0.008, "S 3p": 0.015}}, "ground_state": {"method": "r²SCAN+rVV10", "program": "our DFT code", "energy_above_hull_meV_per_atom": 110, "magnetic_order": "none"}, "notes_on_the_results": {"notes": ["Within 1.5 eV of the Fermi level the density of states, per eV and atom and averaged over about 0.1 eV, is highest (0.39) at the lower end of that range. Within 1.5 eV of the Fermi level it is lowest (0.008) at +0.05 eV.", "The remaining notes are on the crystal's structure and ground state.", "The ground state's bands, in r²SCAN+rVV10, touch or overlap only slightly, and that functional can close a real gap."]}, "run_times": {"this_property": ["Our DFT code, r²SCAN+rVV10 single point with density of states (16 atoms, 9×9×9 k-mesh, 17×17×17 k-mesh for the density of states): 70 s on 16 vCPUs (AMD EPYC)."]}}